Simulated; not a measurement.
{"formula": "BaSrZnAs2", "space_group": "Cmc2_1", "property": "Raman spectrum", "method": {"name": "harmonic modes at Γ, from force constants by displacements in r²SCAN+rVV10, and Born charges and Raman tensors by perturbation theory in r²SCAN, with Placzek's formula for a powder's areas at 532 nm and 300 K, off resonance", "program": "The DFT code, with our own scripts for the modes, their symmetries and their areas", "known_error": "In our tests on 40 insulators, half of 110 measured Raman lines were met within 1.4%, and nine in ten within 7%; the line of largest area was the one that is measured strongest in 8 of 10 crystals (whose spectra we took from memory), and no efficiency was set against a measured one."}, "notes": ["Strongest means of largest area. Widths aren't calculated, and a narrow line may stand taller.", "Only a few kinds of bond are examined in naming a mode's motion, so it may also stretch others.", "Stability away from Γ wasn't calculated."], "caution": "Some of these results are doubtful; see the notes after them.", "values": {"lines_allowed_by_symmetry": 27, "strongest_line_cm-1": 92, "strongest_line_percent_of_area": 13, "strongest_line_efficiency_1e-9_per_cm_per_sr": 910, "total_efficiency_1e-9_per_cm_per_sr": 7100, "lines": [{"frequency_cm-1": 62, "symmetry": "A2", "area_percent_of_strongest": 88, "kinetic_energy_and_motion": "Ba 80%, As 16%"}, {"frequency_cm-1": 65, "symmetry": "A1", "area_percent_of_strongest": 25, "kinetic_energy_and_motion": "Ba 64%, Zn 20%"}, {"frequency_cm-1": 71, "symmetry": "B2", "area_percent_of_strongest": 5, "kinetic_energy_and_motion": "Zn 37%, Ba 33%, As 23%"}, {"frequency_cm-1": 73, "symmetry": "B1", "area_percent_of_strongest": 4, "kinetic_energy_and_motion": "Ba 59%, Sr 25%"}, {"frequency_cm-1": 74, "symmetry": "A1", "area_percent_of_strongest": 64, "kinetic_energy_and_motion": "Zn 50%, Ba 28%"}, {"frequency_cm-1": 82, "symmetry": "A1", "area_percent_of_strongest": 65, "kinetic_energy_and_motion": "Sr 38%, As 33%, Ba 22%"}, {"frequency_cm-1": 92, "symmetry": "B2", "area_percent_of_strongest": 9, "kinetic_energy_and_motion": "Ba 50%, Zn 46%"}, {"frequency_cm-1": 92, "symmetry": "A1", "area_percent_of_strongest": 100, "kinetic_energy_and_motion": "Sr 42%, Zn 33%, As 15%"}, {"frequency_cm-1": 95, "symmetry": "A2", "area_percent_of_strongest": 16, "kinetic_energy_and_motion": "Zn 42%, As 27%, Sr 19%"}, {"frequency_cm-1": 112, "symmetry": "B1", "area_percent_of_strongest": 6, "kinetic_energy_and_motion": "As 52%, Zn 30%"}, {"frequency_cm-1": 113, "symmetry": "B2", "area_percent_of_strongest": 7, "kinetic_energy_and_motion": "As 40%, Ba 36%, Zn 18%"}, {"frequency_cm-1": 118, "symmetry": "B2", "area_percent_of_strongest": 13, "kinetic_energy_and_motion": "Sr 34%, Ba 31%, As 29%"}, {"frequency_cm-1": 122, "symmetry": "A2", "area_percent_of_strongest": "<1", "kinetic_energy_and_motion": "Sr 71%, As 19%"}, {"frequency_cm-1": 124, "symmetry": "A1", "area_percent_of_strongest": 38, "kinetic_energy_and_motion": "As 38%, Ba 33%, Zn 20%"}, {"frequency_cm-1": 142, "symmetry": "A1", "area_percent_of_strongest": 87, "kinetic_energy_and_motion": "As 75%, Sr 18%"}, {"frequency_cm-1": 144, "symmetry": "B2", "area_percent_of_strongest": 19, "kinetic_energy_and_motion": "As 55%, Sr 21%; stretches Zn–As"}, {"frequency_cm-1": 144, "symmetry": "A2", "area_percent_of_strongest": 42, "kinetic_energy_and_motion": "As 92%"}, {"frequency_cm-1": 156, "symmetry": "B2", "area_percent_of_strongest": 10, "kinetic_energy_and_motion": "As 76%; stretches Zn–As"}, {"frequency_cm-1": 156, "symmetry": "A1", "area_percent_of_strongest": 12, "kinetic_energy_and_motion": "As 68%, Zn 26%"}, {"frequency_cm-1": 158, "symmetry": "A1", "area_percent_of_strongest": 47, "kinetic_energy_and_motion": "As 53%, Sr 44%"}, {"frequency_cm-1": 164, "symmetry": "B1", "area_percent_of_strongest": 8, "kinetic_energy_and_motion": "As 62%, Sr 28%"}, {"frequency_cm-1": 166, "symmetry": "B2", "area_percent_of_strongest": 5, "kinetic_energy_and_motion": "As 55%, Zn 35%"}, {"frequency_cm-1": 173, "symmetry": "B2", "area_percent_of_strongest": 5, "kinetic_energy_and_motion": "As 50%, Sr 34%"}, {"frequency_cm-1": 176, "symmetry": "A2", "area_percent_of_strongest": "<1", "kinetic_energy_and_motion": "Zn 50%, As 45%; stretches Zn–As"}, {"frequency_cm-1": 178, "symmetry": "B1", "area_percent_of_strongest": 5, "kinetic_energy_and_motion": "As 43%, Zn 42%; stretches Zn–As"}, {"frequency_cm-1": 182, "symmetry": "B2", "area_percent_of_strongest": 2, "kinetic_energy_and_motion": "Sr 59%, As 36%"}, {"frequency_cm-1": 191, "symmetry": "A1", "area_percent_of_strongest": 100, "kinetic_energy_and_motion": "As 55%, Zn 25%, Sr 19%"}], "optical_modes_by_where_symmetry_allows_them": {"Raman": "5A2", "Raman and infrared": "9A1 + 4B1 + 9B2"}, "mean_electronic_permittivity": 9.48}, "structure": {"cell": {"a": 4.407, "b": 17.105, "c": 7.53}, "sites": [["Ba", "4a", 0, 0.2059, 0], ["Sr", "4a", 0, 0.0292, 0.3151], ["Zn", "4a", 0, 0.4111, 0.1651], ["As", "4a", 0, 0.1594, 0.5867], ["As", "4a", 0, 0.4416, 0.5227]], "relaxed_in": "r²SCAN+rVV10", "starting_structure": "a guess, made by putting other elements into another crystal's structure, and relaxing or resizing it with learned potentials"}, "ground_state": {"method": "r²SCAN+rVV10", "program": "dft", "energy_above_hull_meV_per_atom": 0, "magnetic_order": "none"}, "notes_on_the_results": {"notes": ["The line at 191 cm⁻¹ is 100% as strong as the strongest, so a small error could make them change places.", "In the vibration at 92 cm⁻¹, with the largest move of an atom taken as 0.1 Å, the first-order changes of length include −0.04 to +0.14 Å for Zn–As (2.58 to 2.74 Å long, and changing most at 2.74), −0.01 to +0.05 Å for Sr–As (3.02 to 3.15 Å long, and changing most at 3.02) and −0.02 to +0.09 Å for Ba–As (3.21 to 3.35 Å long, and changing most at 3.21).", "For the three strongest lines, the sites with at least 15% of the kinetic energy are: Sr (42%) and Zn (33%) in the A1 line at 92 cm⁻¹; As1 (52%), Zn (25%) and Sr (19%) in the A1 line at 191 cm⁻¹; Ba (80%) in the A2 line at 62 cm⁻¹. An element's sites are numbered in the structure's order.", "With a least direct gap of only 0.82 eV in r²SCAN+rVV10, the Raman strengths are rough, and in our test a gap of 1.2 eV gave ZnO the wrong strongest line. They grow fast as a gap narrows, so any error in the gap shows in them, and a laser of 2.33 eV that is near the real gap, or above it, gives other strengths, by resonance.", "Polar modes are given at their transverse frequencies, with only the Raman area that is scattered within about 15 cm⁻¹ of those. Their longitudinal and oblique waves scatter at other frequencies, up to 209 cm⁻¹, and are left out of the lines, the total and the shares.", "The remaining notes are on the crystal's structure and ground state.", "At its size, the gap in r²SCAN+rVV10 is typically 20 to 40% too narrow, by our tests, and can be under half the real one."]}, "run_times": {"this_property": ["r²SCAN+rVV10 finite-difference Γ-point phonons with their ground state (10 atoms, 80 k-points): 93 s on 16 vCPUs (AMD EPYC).", "r²SCAN DFPT permittivity and Born charges with their ground state (10 atoms, 80 k-points, 640-point k-mesh for the density and further k-points of its own for the field's response): 2.4 min on 16 vCPUs (AMD EPYC).", "r²SCAN DFPT Raman tensors and χ⁽²⁾ with their ground state (10 atoms, 75 k-points, 1,568-point k-mesh for the density and further k-points of its own for the field's response): 14 min on 16 vCPUs (AMD EPYC).", "Together these used 4.8 vCPU-hours."]}}